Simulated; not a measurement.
{"property": "segregation of a dopant, solute or vacancy to a planar fault", "host": "Si", "host_structure": "diamond-cubic", "fault": "extrinsic stacking fault on (1 1 1)", "guest": "Al on a site of Si, neutral, with its carrier, as in a heavily doped crystal", "series": ["Guests on sites of Si at the extrinsic stacking fault on (1 1 1) in diamond-cubic Si"], "definition": "A segregation energy is that of the cell with the guest at a site, less that with it at the reference, 14.5 Å from the fault's middle. A negative one means that the fault binds the guest. The record is for this charge alone, which needn't be the stable one. The dopant's carrier stays in the cell, at 2.1×10²⁰ per cm³, so a shallow one stands for a heavily doped crystal, and not for a lone neutral dopant.", "method": "r²SCAN in VASP 6.6.1, with plane waves and PAW, in a fixed periodic cell of 240 sites, in which the faults lie 31 Å apart and the guest 13.3 Å from its images. The learned potential PET-MAD, which knows no charge, relaxed 24 starts, with the guest or its neighbours pushed off each site. r²SCAN relaxed every atom, from each ideal site, shaken and without symmetry. It took the PAW files Si and Al, and our own optimiser moved the atoms. Any Bader charges are critic2's, on VASP's grid, and any moments are within the PAW spheres. The plane waves had a cutoff of 350 eV, with Gaussian smearing of 0.05 eV, and energies are taken to zero width. It was relaxed on 3×3×1 k-points, and its energy is on 5×5×2. Each final structure was run with and without spin, on the coarser mesh, unless it had closed shells and a gap of over 0.4 eV, and the lower state kept. HSE06 and PBEsol repeated the main sites as single points on r²SCAN's structures, at 350 and 350 eV. The structures were scaled by 0.999 for PBEsol, which brings the pure host to that functional's own volume. HSE06 began from r²SCAN's spin, at the one k-point (¼, ¼, ¼) and with a coarser grid for the orbitals, and its energies add r²SCAN's change from those to its own mesh and grid. There is no spin–orbit coupling, and no vibration or temperature. Neighbours are listed out to 2.87 Å, or to 1.22 times the nearest one's distance if that is more. The clean fault's and the perfect crystal's values are from smaller cells, with their own meshes and cutoffs.", "known_errors": "No segregation energy has been checked against a measurement. Wider or longer cells moved ten guests' energies by 0.003 eV (3%) on average, and at most by 0.019. A search with about three times the starts, and harder shakes, changed one of 32 cases drawn at random by over 0.01 eV: an interstitial H, by 0.08. None of those guests had a lone pair. Any checks and tests that are quoted were made in another program, our DFT code, on like cells. On 33 cases in semiconductors, the two programs' segregation energies differed on average by 0.005 eV (2%) in r²SCAN and 0.004 (2%) in HSE06, and at most by 0.04 of 1.5 eV.", "doubts": ["Some of these results are doubtful; see the notes after them."], "segregation_energy_on_the_site_nearest_the_fault's_middle_eV": {"r2SCAN": -0.084, "HSE06": -0.088, "PBEsol": -0.081}, "agreement": "The methods agree on the sign. They span 0.007, or 8% of their mean size.", "lowest_site_near_the_fault": {"height_ang": -1.96, "segregation_energy_eV": {"r2SCAN": -0.087, "HSE06": -0.093, "PBEsol": -0.08}}, "sites": [{"height_ang": -1.18, "segregation_energy_eV": {"r2SCAN": -0.084, "HSE06": -0.088, "PBEsol": -0.081}, "r2SCAN": {"without_the_guest": {"stacking": "cubic", "neighbours_ang": "4 Si at 2.355"}, "neighbours_ang": "1 Si at 2.407, 3 Si at 2.424", "move_off_the_site_ang": 0.0, "bader_charge_e": 1.9, "segregation_on_the_coarser_mesh_eV": -0.065}}, {"height_ang": -1.96, "segregation_energy_eV": {"r2SCAN": -0.087, "HSE06": -0.093, "PBEsol": -0.08}, "r2SCAN": {"without_the_guest": {"stacking": "hexagonal", "neighbours_ang": "3 Si at 2.356, 1 Si at 2.374"}, "neighbours_ang": "4 Si at 2.423", "move_off_the_site_ang": 0.02, "bader_charge_e": 1.9, "segregation_on_the_coarser_mesh_eV": -0.068}}, {"height_ang": -4.34, "segregation_energy_eV": {"r2SCAN": -0.079}, "r2SCAN": {"without_the_guest": {"stacking": "hexagonal", "neighbours_ang": "3 Si at 2.357, 1 Si at 2.374"}, "neighbours_ang": "4 Si at 2.423", "move_off_the_site_ang": 0.01, "bader_charge_e": 1.9, "segregation_on_the_coarser_mesh_eV": -0.062}}, {"height_ang": -5.13, "segregation_energy_eV": {"r2SCAN": -0.069}, "r2SCAN": {"without_the_guest": {"stacking": "cubic", "neighbours_ang": "4 Si at 2.356"}, "neighbours_ang": "1 Si at 2.410, 3 Si at 2.425", "move_off_the_site_ang": 0.01, "bader_charge_e": 1.9, "segregation_on_the_coarser_mesh_eV": -0.052}}, {"height_ang": -13.76, "segregation_energy_eV": {"r2SCAN": 0.0}, "r2SCAN": {"without_the_guest": {"stacking": "cubic", "neighbours_ang": "4 Si at 2.355"}, "neighbours_ang": "1 Si at 2.412, 3 Si at 2.418", "move_off_the_site_ang": 0.01, "bader_charge_e": 1.9, "segregation_on_the_coarser_mesh_eV": -0.001}}, {"height_ang": 14.54, "role": "the reference", "stands_at_eV": 0.0, "r2SCAN": {"without_the_guest": {"stacking": "cubic", "neighbours_ang": "4 Si at 2.355"}, "neighbours_ang": "1 Si at 2.412, 3 Si at 2.418", "move_off_the_site_ang": 0.01, "bader_charge_e": 1.9}}], "relaxation_volume_at_the_reference_from_the_cell's_pressure_r2SCAN_ang3": 5.3, "clean_fault_r2SCAN": {"energy_mJ_per_m2": 42.3, "expansion_along_the_normal_ang": 0.036, "volume_for_each_site_ang3": 20.15}, "perfect_crystal_r2SCAN": {"space_group": "Fd-3m (227)", "unstrained_cell_to_which_the_indices_refer": {"a_ang": 5.44, "b_ang": 5.44, "c_ang": 5.44, "alpha": 90.0, "beta": 90.0, "gamma": 90.0}, "bulk_modulus_at_fixed_shape_and_sites_GPa": 98, "unstrained_gap_on_its_own_denser_mesh_eV": 0.78}, "structures_r2SCAN": {"about": "The atoms are those nearest the guest, in Å from it, with z along the fault's normal.", "cell_ang": [[11.54, -6.663, 0.0], [0.0, 13.325, 0.0], [0.0, 0.0, 31.444]], "at_a_height_of_-1.18_ang": ["Al 0.000 0.000 0.000", "Si -0.001 0.000 2.407", "Si -1.977 -1.141 -0.815", "Si 1.977 -1.141 -0.816", "Si 0.000 2.283 -0.816", "Si 1.920 3.350 -0.003", "Si 3.861 -0.012 -0.003", "Si 1.941 -3.338 -0.004", "Si -3.861 -0.013 -0.004", "Si -1.920 3.350 -0.004", "Si -1.942 -3.338 -0.004", "Si 1.919 1.108 3.169", "Si 0.000 -2.217 3.169", "Si -1.920 1.108 3.170", "Si -1.940 -1.119 -3.168", "Si -0.001 2.238 -3.168", "Si 1.939 -1.120 -3.168", "Si 0.000 -0.001 -3.937"], "at_the_reference": ["Al 0.000 0.000 0.000", "Si 0.000 0.000 2.412", "Si 1.971 1.138 -0.815", "Si 0.000 -2.277 -0.815", "Si -1.972 1.138 -0.816", "Si 1.941 3.337 -0.013", "Si 3.861 0.013 -0.014", "Si -1.919 -3.351 -0.013", "Si 1.921 -1.109 3.160", "Si 1.919 -3.350 -0.014", "Si -3.861 0.013 -0.014", "Si 0.000 2.218 3.160", "Si -1.941 3.337 -0.014", "Si -1.921 -1.109 3.161", "Si 1.943 1.121 -3.153", "Si 0.001 -2.243 -3.154", "Si -1.943 1.122 -3.153"]}, "notes_on_the_results": {"doubts": ["In HSE06 a structure had a closed gap at its one k-point."]}, "run_times": ["r²SCAN relaxation of the perfect crystal, in VASP (2 atoms): 40 s on 16 vCPUs (AMD EPYC).", "r²SCAN relaxation of a fault, with single points of it and of the perfect crystal, in VASP (20 atoms): 206 s on 32 vCPUs (AMD EPYC).", "a search of a guest's sites and forms on the learned potential PET-MAD (240 atoms): 106 s on 16 vCPUs (AMD EPYC).", "r²SCAN runs of the wide cell without a guest, in VASP, 2 runs (240 atoms): 3,036 to 6,379 s each on 32 vCPUs (AMD EPYC).", "r²SCAN relaxation and single point of a guest at one site, in VASP, 6 runs (240 atoms): 7,634 to 19,449 s each on 32 vCPUs (AMD EPYC, Intel Xeon).", "HSE06 single points on r²SCAN's structures, in VASP, 3 runs (240 atoms): 1,504 to 1,728 s each on 32 vCPUs (AMD EPYC).", "PBEsol search for the perfect crystal's volume, in VASP (2 atoms): 10 s on 16 vCPUs (Intel Xeon).", "PBEsol single points on r²SCAN's structures, in VASP, 3 runs (240 atoms): 4,988 to 6,501 s each on 32 vCPUs (AMD EPYC, Intel Xeon)."]}